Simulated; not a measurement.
{"material": "amorphous Mg₄₆Si₄₄Ti₁₀ oxide", "family": "silicate, aluminate and oxynitride glasses", "design": {"Al": 0, "Mg": 46, "Sr": 0, "La": 0, "Y": 0, "Sc": 0, "Ta": 0, "Ti": 10, "nitrogen": 0}, "nominal_atomic_percent": {"Mg": 18.11, "Si": 17.32, "Ti": 3.94, "O": 60.63}, "method": "One small cell of this glass, which a learned potential quenched from the melt. r²SCAN in the DFT code relaxed the atoms without spin, in a cell whose volume the potential had set, and HSE06 was run on the result. A gap lies between a cell's highest filled and lowest empty levels at Γ, so tail and defect states count. The formation energy is from the elements' crystals and O₂ and N₂ molecules, with no correction. The quench is many orders of magnitude faster than any real melt's, and the glass has no hydrogen or pores, so a deposited film may be denser or lighter. This composition may crystallise or unmix when it is really melted.", "check_against_measurements": "None of these values has been checked against measurements.", "atoms_in_the_cell": {"Mg": 15, "O": 49, "Si": 14, "Ti": 3}, "shows_crystalline_order": false, "formation_energy_ev_per_atom": -2.955, "r2scan_gap_ev": 3.638, "hse06_gap_ev": 5.027, "relaxation": {"converged": true, "steps": 6, "energy_change_ev": -0.098, "largest_force_left_ev_per_angstrom": 0.037}, "structure_from_the_learned_potential": {"cubic_cell_side_angstrom": 10.073, "positions_angstrom": {"Mg": [[4.64, 2.629, 7.544], [0.666, 9.927, 1.545], [7.265, 3.165, 7.85], [4.403, 7.271, 3.891], [3.481, 4.556, 0.746], [2.295, 7.392, 6.078], [9.659, 2.7, 3.726], [8.475, 7.972, 1.479], [2.499, 2.012, 9.592], [1.621, 7.059, 2.717], [7.736, 5.745, 9.104], [2.668, 8.628, 9.026], [9.602, 3.87, 0.479], [9.755, 5.017, 6.504], [9.574, 8.354, 4.342]], "O": [[6.248, 2.379, 6.355], [9.202, 3.412, 7.388], [9.475, 5.791, 0.092], [8.457, 1.375, 8.553], [2.998, 2.727, 1.272], [7.304, 5.42, 2.94], [0.505, 7.909, 1.193], [5.706, 9.541, 1.896], [5.766, 0.872, 4.133], [5.74, 3.529, 4.039], [4.489, 8.434, 9.775], [3.204, 0.624, 2.945], [2.44, 10.057, 0.371], [0.287, 7.801, 6.081], [5.628, 4.005, 1.294], [7.752, 3.813, 9.838], [4.587, 5.47, 2.96], [6.725, 9.665, 9.091], [2.309, 9.107, 7.242], [3.675, 3.977, 6.36], [1.507, 5.319, 7.021], [5.143, 6.181, 5.454], [6.998, 7.287, 0.095], [0.999, 7.401, 8.765], [8.927, 9.796, 0.567], [9.179, 4.488, 4.762], [0.571, 2.554, 9.514], [5.927, 7.627, 7.701], [1.19, 9.039, 3.537], [9.073, 8.986, 8.105], [2.771, 3.262, 3.78], [3.422, 7.949, 2.268], [3.179, 1.41, 7.8], [3.792, 6.253, 7.646], [2.186, 0.819, 5.283], [0.65, 1.181, 7.252], [7.051, 1.825, 1.459], [0.885, 1.66, 2.627], [8.856, 6.381, 7.599], [6.276, 5.039, 7.736], [3.45, 8.637, 4.853], [8.21, 9.191, 3.139], [2.54, 6.094, 4.422], [1.992, 5.866, 0.833], [7.942, 1.93, 4.144], [5.718, 2.47, 9.163], [9.579, 6.692, 3.253], [9.527, 4.098, 2.351], [3.159, 3.981, 8.9]], "Si": [[2.908, 4.838, 7.57], [9.847, 2.171, 8.156], [5.933, 4.586, 2.801], [6.528, 2.914, 0.39], [2.131, 0.587, 6.899], [5.387, 6.217, 7.064], [6.023, 8.21, 9.235], [8.918, 5.218, 3.345], [6.461, 2.194, 4.784], [9.82, 7.655, 7.608], [8.312, 9.948, 9.174], [2.444, 2.125, 2.645], [2.53, 9.75, 4.174], [0.74, 6.656, 0.179]], "Ti": [[3.969, 9.352, 1.393], [3.636, 4.672, 4.573], [6.992, 0.454, 2.782]]}}, "structure_relaxed_by_dft": {"cubic_cell_side_angstrom": 10.073, "positions_angstrom": {"Mg": [[4.634, 2.605, 7.516], [0.659, 9.934, 1.532], [7.243, 3.171, 7.838], [4.447, 7.279, 3.93], [3.488, 4.552, 0.731], [2.302, 7.386, 6.144], [9.669, 2.718, 3.724], [8.491, 7.958, 1.473], [2.486, 2.008, 9.59], [1.615, 7.075, 2.717], [7.722, 5.761, 9.113], [2.663, 8.625, 9.04], [9.603, 3.884, 0.459], [9.742, 4.995, 6.505], [9.561, 8.369, 4.351]], "O": [[6.244, 2.383, 6.328], [9.176, 3.385, 7.363], [9.473, 5.822, 0.117], [8.439, 1.371, 8.566], [3.008, 2.709, 1.271], [7.338, 5.395, 2.901], [0.531, 7.93, 1.184], [5.694, 9.557, 1.89], [5.789, 0.853, 4.122], [5.774, 3.504, 3.998], [4.477, 8.408, 9.796], [3.209, 0.604, 2.959], [2.444, 10.054, 0.386], [0.282, 7.802, 6.092], [5.614, 4.038, 1.265], [7.755, 3.825, 9.824], [4.614, 5.482, 2.986], [6.692, 9.683, 9.129], [2.325, 9.106, 7.26], [3.68, 4.005, 6.358], [1.488, 5.316, 7.029], [5.175, 6.196, 5.463], [6.999, 7.304, 0.106], [0.999, 7.392, 8.759], [8.915, 9.8, 0.573], [9.202, 4.503, 4.74], [0.568, 2.563, 9.48], [5.937, 7.618, 7.73], [1.186, 9.041, 3.543], [9.031, 8.949, 8.134], [2.781, 3.258, 3.775], [3.434, 7.957, 2.3], [3.139, 1.435, 7.802], [3.759, 6.289, 7.61], [2.186, 0.805, 5.294], [0.617, 1.136, 7.246], [7.049, 1.861, 1.458], [0.895, 1.662, 2.629], [8.842, 6.357, 7.597], [6.243, 5.037, 7.757], [3.431, 8.611, 4.874], [8.197, 9.18, 3.135], [2.551, 6.06, 4.427], [2.011, 5.886, 0.831], [7.97, 1.91, 4.132], [5.707, 2.48, 9.153], [9.582, 6.707, 3.234], [9.579, 4.107, 2.335], [3.174, 3.998, 8.901]], "Si": [[2.901, 4.857, 7.566], [9.823, 2.152, 8.144], [5.951, 4.583, 2.785], [6.528, 2.934, 0.372], [2.116, 0.581, 6.906], [5.38, 6.223, 7.077], [6.016, 8.219, 9.252], [8.951, 5.22, 3.321], [6.492, 2.176, 4.765], [9.799, 7.637, 7.611], [8.285, 9.948, 9.18], [2.457, 2.11, 2.653], [2.526, 9.735, 4.188], [0.748, 6.671, 0.181]], "Ti": [[3.965, 9.343, 1.396], [3.65, 4.671, 4.575], [6.997, 0.459, 2.759]]}}, "run_times": ["a learned potential's quench at 7 K/ps in LAMMPS, 4 melts to a run, 4 runs (399 to 401 atoms): 4,148 to 4,260 s each on 4 vCPUs (AMD EPYC).", "a learned potential's quench of 6 small cells in LAMMPS (81 atoms): 193 s on 4 vCPUs (AMD EPYC).", "r²SCAN relaxation, 6 runs (79 to 81 atoms): 20 to 64 s each on 16 vCPUs (AMD EPYC, Intel Xeon).", "r²SCAN single point, 6 runs (79 to 81 atoms): 6 to 14 s each on 16 vCPUs (AMD EPYC, Intel Xeon).", "HSE06 single point, 6 runs (79 to 81 atoms): 17 to 49 s each on 16 vCPUs (AMD EPYC, Intel Xeon)."]}